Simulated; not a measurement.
{"formula": "Ba3ZnPtO6", "space_group": "R-3c", "property": "Bader charges", "method": {"name": "r²SCAN, with Bader's analysis of the density", "program": "our DFT code", "known_error": "In our tests on over 100 crystals, our DFT code's and VASP's mean charges of an element differed by 0.01 e in the median, and by about 0.3 e at most, in perchlorates, where our DFT code's match a calculation with all the electrons."}, "notes": ["A Bader charge is not an oxidation state: in a salt it's usually smaller, and in an alloy it also counts how the atoms share the space.", "Our own script averages the atoms' charges, and gives any maximum of the density on a bond between two like atoms of a non-metal or metalloid to those atoms.", "The values leave out spin–orbit coupling.", "The remaining notes are on the crystal's structure and ground state.", "In our tests on compounds of Rh, Ir, Pd, Pt or Au with oxygen or a halogen, the gap in r²SCAN was typically 30 to 50% narrower than HSE06's, which may itself be too wide.", "With spin–orbit coupling a gap in r²SCAN is usually too narrow, so it needn't be nearer the real one than the gap without."], "structure": {"cell": {"a": 10.118, "c": 11.49}, "sites": [["Ba", "18e", 0.3621, 0, 0.25], ["Zn", "6a", 0, 0, 0.25], ["Pt", "6b", 0, 0, 0], ["O", "36f", 0.0161, 0.1619, 0.3856]], "relaxed_in": "r²SCAN", "starting_structure": "a guess, made by putting other elements into another crystal's structure, and relaxing or resizing it with learned potentials"}, "values": {"mean_charges_e": {"Ba": 1.55, "Zn": 1.26, "Pt": 1.45, "O": -1.23}, "mean_basin_volumes_Å3": {"Ba": 22.6, "Zn": 10.9, "Pt": 12.2, "O": 13.2}}, "ground_state": {"method": "r²SCAN", "program": "our DFT code", "energy_above_hull_meV_per_atom": 0, "magnetic_order": "none"}, "run_times": {"this_property": ["Our DFT code, r²SCAN single point with Bader charges (22 atoms, 128 k-points): 32 s on 4 vCPUs (AMD EPYC)."]}}